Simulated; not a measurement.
{"material": "amorphous Si₅₈Al₂₄Y₁₈ oxide", "family": "silicate, aluminate and oxynitride glasses", "design": {"Al": 24, "Mg": 0, "Sr": 0, "La": 0, "Y": 18, "Sc": 0, "Ta": 0, "Ti": 0, "nitrogen": 0}, "nominal_atomic_percent": {"Si": 20.79, "Al": 8.6, "Y": 6.45, "O": 64.16}, "method": "One small cell of this glass, which a learned potential quenched from the melt. r²SCAN in the DFT code relaxed the atoms without spin, in a cell whose volume the potential had set, and HSE06 was run on the result. A gap lies between a cell's highest filled and lowest empty levels at Γ, so tail and defect states count. The formation energy is from the elements' crystals and O₂ and N₂ molecules, with no correction. The quench is many orders of magnitude faster than any real melt's, and the glass has no hydrogen or pores, so a deposited film may be denser or lighter. This composition may crystallise or unmix when it is really melted.", "check_against_measurements": "None of these values has been checked against measurements.", "atoms_in_the_cell": {"Al": 7, "O": 52, "Si": 17, "Y": 5}, "shows_crystalline_order": false, "formation_energy_ev_per_atom": -3.112, "r2scan_gap_ev": 4.591, "hse06_gap_ev": 5.727, "relaxation": {"converged": true, "steps": 8, "energy_change_ev": -0.105, "largest_force_left_ev_per_angstrom": 0.037}, "structure_from_the_learned_potential": {"cubic_cell_side_angstrom": 10.411, "positions_angstrom": {"Al": [[4.61, 2.767, 0.65], [7.24, 10.105, 6.885], [2.881, 6.071, 4.871], [5.481, 3.432, 8.153], [6.378, 0.782, 3.974], [2.022, 0.47, 9.49], [1.554, 3.125, 4.196]], "O": [[9.458, 2.797, 8.047], [5.618, 3.967, 1.559], [5.983, 9.857, 10.164], [0.768, 3.969, 0.328], [6.571, 7.375, 4.082], [2.972, 6.225, 6.636], [0.569, 0.529, 8.413], [4.572, 4.91, 8.558], [0.597, 6.671, 10.341], [10.211, 3.116, 3.692], [7.56, 8.392, 6.679], [3.374, 4.045, 0.339], [8.457, 8.336, 2.622], [9.635, 7.56, 7.737], [7.114, 3.949, 8.584], [9.668, 0.258, 3.389], [4.953, 0.942, 4.919], [6.976, 2.213, 3.143], [9.516, 5.409, 1.738], [1.634, 4.906, 4.306], [6.342, 9.808, 2.986], [3.075, 6.775, 9.355], [8.593, 0.267, 7.876], [9.479, 10.19, 0.924], [7.993, 8.057, 9.897], [4.998, 2.915, 6.622], [2.306, 2.215, 9.254], [2.763, 7.536, 1.317], [4.114, 1.39, 1.521], [6.128, 7.709, 1.446], [1.57, 0.758, 0.806], [0.575, 8.502, 2.404], [9.802, 9.161, 5.484], [5.751, 7.136, 9.457], [1.517, 8.985, 9.731], [5.273, 2.098, 9.486], [1.894, 2.037, 2.843], [9.125, 5.048, 9.485], [8.664, 2.664, 0.177], [2.68, 2.48, 5.366], [5.848, 0.234, 7.673], [2.424, 7.527, 4.006], [6.474, 5.826, 6.302], [4.731, 3.296, 3.958], [7.708, 0.381, 5.241], [4.533, 5.861, 4.356], [9.153, 6.57, 5.353], [1.944, 4.682, 8.521], [3.638, 10.377, 9.123], [6.913, 4.819, 3.812], [2.806, 9.845, 2.728], [10.079, 1.304, 5.947]], "Si": [[6.075, 5.968, 4.764], [9.633, 9.375, 2.286], [6.09, 3.564, 3.116], [2.674, 0.895, 2.01], [5.15, 0.411, 9.093], [2.086, 3.663, 9.771], [1.957, 7.555, 10.263], [9.103, 7.886, 6.242], [9.35, 0.22, 4.992], [2.173, 8.36, 2.698], [9.843, 1.303, 7.579], [6.477, 8.321, 10.323], [10.186, 5.316, 0.311], [4.29, 2.378, 5.276], [6.837, 8.322, 2.84], [8.549, 3.483, 9.231], [3.177, 5.656, 8.089]], "Y": [[10.106, 2.024, 1.695], [9.74, 9.151, 9.308], [7.469, 6.388, 8.115], [4.647, 5.951, 0.518], [9.742, 5.213, 3.827]]}}, "structure_relaxed_by_dft": {"cubic_cell_side_angstrom": 10.411, "positions_angstrom": {"Al": [[4.604, 2.772, 0.658], [7.219, 10.09, 6.878], [2.878, 6.078, 4.857], [5.481, 3.417, 8.15], [6.387, 0.8, 3.973], [2.033, 0.474, 9.482], [1.556, 3.109, 4.2]], "O": [[9.458, 2.792, 8.036], [5.617, 3.975, 1.556], [5.991, 9.839, 10.17], [0.758, 3.945, 0.308], [6.557, 7.423, 4.117], [3.031, 6.18, 6.621], [0.562, 0.538, 8.431], [4.584, 4.899, 8.596], [0.617, 6.65, 10.328], [10.214, 3.137, 3.679], [7.548, 8.375, 6.683], [3.358, 4.055, 0.372], [8.477, 8.313, 2.648], [9.634, 7.565, 7.747], [7.124, 3.941, 8.566], [9.685, 0.238, 3.406], [4.961, 0.951, 4.914], [6.968, 2.244, 3.158], [9.535, 5.421, 1.72], [1.638, 4.901, 4.315], [6.387, 9.841, 2.957], [3.09, 6.783, 9.341], [8.601, 0.247, 7.851], [9.445, 10.194, 0.936], [7.984, 8.053, 9.871], [4.997, 2.94, 6.613], [2.352, 2.217, 9.259], [2.762, 7.524, 1.307], [4.109, 1.398, 1.527], [6.154, 7.719, 1.47], [1.564, 0.756, 0.798], [0.583, 8.512, 2.356], [9.798, 9.137, 5.496], [5.743, 7.116, 9.507], [1.506, 8.978, 9.736], [5.27, 2.1, 9.499], [1.882, 2.027, 2.837], [9.131, 5.049, 9.462], [8.67, 2.666, 0.166], [2.681, 2.479, 5.377], [5.851, 0.251, 7.69], [2.367, 7.532, 4.005], [6.39, 5.833, 6.29], [4.71, 3.307, 3.961], [7.714, 0.364, 5.241], [4.507, 5.905, 4.271], [9.138, 6.542, 5.392], [1.962, 4.678, 8.521], [3.65, 10.349, 9.157], [6.876, 4.855, 3.8], [2.831, 9.841, 2.711], [10.098, 1.29, 5.947]], "Si": [[6.04, 5.997, 4.739], [9.632, 9.373, 2.287], [6.07, 3.583, 3.13], [2.664, 0.892, 2.001], [5.154, 0.402, 9.118], [2.092, 3.661, 9.773], [1.962, 7.551, 10.243], [9.1, 7.87, 6.255], [9.358, 0.196, 5.008], [2.171, 8.37, 2.694], [9.841, 1.294, 7.573], [6.486, 8.311, 10.342], [10.189, 5.306, 0.295], [4.286, 2.376, 5.279], [6.856, 8.344, 2.861], [8.557, 3.485, 9.227], [3.198, 5.639, 8.085]], "Y": [[10.115, 2.015, 1.709], [9.732, 9.165, 9.287], [7.42, 6.39, 8.077], [4.615, 5.962, 0.573], [9.801, 5.242, 3.824]]}}, "run_times": ["a learned potential's quench at 7 K/ps in LAMMPS, 4 melts to a run, 4 runs (399 atoms): 3,519 to 4,488 s each on 4 vCPUs (AMD EPYC).", "a learned potential's quench of 6 small cells in LAMMPS (81 atoms): 326 s on 4 vCPUs (AMD EPYC).", "r²SCAN relaxation, 6 runs (78 to 81 atoms): 34 to 111 s each on 16 vCPUs (Intel Xeon).", "r²SCAN single point, 6 runs (78 to 81 atoms): 7 to 17 s each on 16 vCPUs (Intel Xeon).", "HSE06 single point, 6 runs (78 to 81 atoms): 18 to 52 s each on 16 vCPUs (Intel Xeon)."]}